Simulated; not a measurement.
{"material": "R-3 ZnTiO₃(10-14) on Ia-3 Y₂O₃(110)", "family": "junctions of semiconductors and insulators", "design": {"substrate": "Y2O3", "film": "ZnTiO3", "fit": 1}, "method": "One abrupt interface between two stoichiometric slabs in vacuum, at 0 K, with the film strained to the substrate. Indices are on the axes of each space group's standard setting. Each crystal was relaxed beforehand in r²SCAN+rVV10 in VASP. The learned potential PET-MAD ranked its faces and endings, and with D3 chose the arrangement, and but for magnetic metals and some other magnets set the film's thinning and inner displacements and each slab's far face, which DFT holds as they are. r²SCAN+rVV10 in our DFT code (PAW, 480 eV, dipole correction) relaxed up to 6 Å on each side of the interface, and the same atoms of each slab alone, for up to three pairs of endings. The values are those of the pair with the highest work of separation less the cost of its two cuts, which is the potential's less what the bare slabs gain in DFT. Band edges are those of the unstrained bulk crystals in HSE06, plus any spin–orbit shift from r²SCAN in VASP, lined up by the atoms' potentials in each slab's middle, and followed to the interface along any field there.", "check_against_measurements": {"summary": "The valence offsets were compared with published measurements on 103 pairs, whatever face was measured, and the conduction offsets on 40, many of them derived from measured gaps. They were 0.91 and 0.93 eV off (root mean square). Half of the valence offsets were within 0.38 eV, but 19 missed by over 1 eV, and the worst by 3.9 eV. Sorted afterwards, those with a face that is said to be made neutral by a partly filled plane, or with a warning of a field, did no better than predicting no change, and those with a gap of over 6 eV were about 1.2 eV off. The work and the dipole are unchecked. About a fifth of the library was added after this comparison: most of its magnets, ordered alloys and semimetals, every crystal of over 24 atoms, and those with Pr, Nd or a noble gas.", "properties": {"valence offset": {"bar": "missed, with a mean error in a change of 0.92 eV, against a bar of 0.35 and 1.76 for predicting no change", "least_change_taken_as_resolved": "0.95 eV"}, "conduction offset": {"bar": "missed, with a mean error in a change of 0.70 eV, against a bar of 0.35 and 1.42 for predicting no change", "least_change_taken_as_resolved": "0.95 eV"}}}, "known_limit": "Our DFT code often warns that a k-mesh, which is shifted off Γ, lacks the crystal's symmetry. For 107 bulk crystals with that warning, the HSE06 gaps were within 0.1 eV of VASP's. Its effect on the slabs is untested.", "warnings": ["Only those faces of Y₂O₃ that have small cells were tried, so it may have one of lower energy.", "Nothing tests how far the two crystals would react in time, or whether this interface could be grown. Other faces, endings or oxygen contents can give very different values."], "caution": "Some of these results are doubtful; see the notes after them.", "substrate": {"formula": "Y2O3", "space_group": "Ia-3", "lattice_lengths_A": [10.585, 10.585, 10.585], "face": "(110)", "cells_in_the_ending": 1, "outer_planes_before_relaxing": "Y₃O₃, YO₃ at 0.4 Å, YO₃ at 1.9 Å, Y₃O₂ at 2.2 Å", "on_the_relaxed_bare_face": "each element's outermost atom lies at a depth of 0.0 Å for O and 0.1 Å for Y", "hse06_gap_eV": 5.68, "r2scan_rvv10_gap_without_spin_orbit_coupling_eV": 4.61, "spin_orbit_coupling_included": true, "bare_ionisation_energy_eV": 5.92, "bare_electron_affinity_eV": 0.25}, "film": {"formula": "ZnTiO3", "space_group": "R-3", "lattice_lengths_A": [5.069, 5.069, 13.822], "face": "(10-14)", "cells_in_the_ending": 1, "outer_planes_before_relaxing": "O, O₂ at 0.7 Å, ZnTi at 1.1 Å, ZnTi at 1.5 Å (the cut goes through a plane of O₂, and leaves it partly filled, with O)", "on_the_relaxed_bare_face": "each element's outermost atom lies at a depth of 0.0 Å for O, 0.9 Å for Ti and 1.2 Å for Zn", "note": "The lattice lengths are the unstrained crystal's, and the bare levels the strained film's.", "hse06_gap_eV": 4.76, "r2scan_rvv10_gap_without_spin_orbit_coupling_eV": 3.45, "spin_orbit_coupling_included": true, "bare_ionisation_energy_eV": 8.33, "bare_electron_affinity_eV": 3.57}, "fit": "2 cells of ZnTiO₃(10-14) on 1 of Y₂O₃(110), with [12-3-1] along [1-1-1], in 79.2 Å² and 240 atoms; the film is strained by +4.4% and +0.5% in the plane and −1.9% along its normal", "values": {"valence_offset_eV": -0.49, "conduction_offset_eV": -1.41, "work_of_separation_J_per_m2": 1.61, "shortest_distance_across_A": 1.9, "interface_dipole_eV": 1.92, "alignment": "staggered (type II), with the lower conduction edge in ZnTiO₃ and the higher valence edge in Y₂O₃"}, "standard_errors": {}, "definitions": {"valence_offset_eV": "The film's valence edge less the substrate's.", "conduction_offset_eV": "The film's conduction edge less the substrate's.", "work_of_separation_J_per_m2": "The energy to part the interface into two relaxed slabs, with the film still strained.", "shortest_distance_across_A": "The shortest distance between an atom of the substrate and one of the film.", "interface_dipole_eV": "How far joining raises the film's levels against the substrate's, from where a common vacuum level puts them."}, "search": ["the learned potential PET-MAD, with D3's dispersion, relaxed 64 placings of 2 pairs of endings, and has a work of separation of 1.69 J/m² for this one", "Y₂O₃ ends, before relaxing and in one cell of its face, in Y₃O₃, YO₃ at 0.4 Å, YO₃ at 1.9 Å, Y₃O₂ at 2.2 Å", "ZnTiO₃ ends, before relaxing and in one cell of its face, in O, O₂ at 0.7 Å, ZnTi at 1.1 Å, ZnTi at 1.5 Å (the cut goes through a plane of O₂, and leaves it partly filled, with O)"], "other_endings": ["in the same DFT with Y₂O₃ ending in YO₃, Y₃O₂ at 0.4 Å, O at 0.6 Å, Y₃O₃ at 2.1 Å, which ranks 0.05 J/m² behind: valence offset −0.45 eV, conduction offset −1.36 eV, dipole +1.79 eV and work of separation 1.55 J/m², with a bare ionisation energy of 6.10 eV for Y₂O₃ and Ti–O nearest across (its joined cell's furthest atom, of O, moved 0.53 Å)"], "bonding": "shortest distance across 1.90 Å (Ti–O, the film's atom first); contacts within 1.17 times their covalent radii and 0.7 Å of both atoms' shortest: Ti–O 2.5 per nm² at 1.90–1.94 Å, Zn–O 3.8 per nm² at 2.01–2.07 Å, O–Y 10.1 per nm² at 2.29–2.70 Å, Zn–Y 2.5 per nm² at 2.97–3.14 Å, Ti–Y 1.3 per nm² at 3.06 Å", "structure": {"cell_A": [[9.167, 0.0, 0.0], [-3.056, 8.643, 0.0], [0.0, 0.0, 50.4]], "symbols": "O Y O O Y Y O O Y O Y O O O Y Y O O O Y O Y O O Y Y O O Y O Y O O O Y Y O O O Y O Y O O Y Y O O Y O Y O O O Y Y O O O Y O Y O O Y Y O O Y O Y O O O Y Y O O O Y O Y O O Y Y O O Y O Y O O O Y Y O O O Y O O O Ti Zn Zn Ti O O O O O O Ti Zn Zn Ti O O O O O O Ti Zn Zn Ti O O O O O O Ti Zn Zn Ti O O O O O O Ti Zn Zn Ti O O O O O O Ti Zn Zn Ti O O O O O O Ti Zn Zn Ti O O O O O O Ti Zn Zn Ti O O O O O O Ti Zn Zn Ti O O O O O O Ti Zn Zn Ti O O O O O O Ti Zn Zn Ti O O O O O O Ti Zn Zn Ti O O O O O O Ti Zn Zn Ti O O O O O O Ti Zn Zn Ti O O O", "substrate_atoms": 100, "positions_from_the_learned_potential_A": [[0.86, 4.26, 6.88], [4.31, 0.22, 7.07], [3.83, 2.34, 6.94], [6.65, 5.92, 7.1], [1.54, 2.23, 7.25], [4.61, 6.53, 7.28], [2.45, 6.98, 7.14], [-0.66, 1.96, 7.45], [-1.24, 4.17, 7.42], [2.27, 0.02, 7.49], [1.72, 5.35, 8.59], [5.25, 7.83, 8.82], [5.25, 0.82, 8.89], [4.04, 5.23, 8.87], [4.41, 3.0, 8.98], [-1.72, 7.27, 8.9], [6.6, 3.38, 9.12], [2.09, 3.11, 9.17], [-0.47, 5.4, 9.12], [7.48, 1.26, 9.23], [-0.73, 8.54, 10.54], [4.38, 6.63, 10.66], [2.06, 6.44, 10.61], [-0.46, 2.31, 10.8], [-1.51, 4.33, 10.88], [4.58, 0.0, 10.89], [6.59, 6.34, 10.94], [4.05, 2.21, 11.11], [1.74, 2.03, 11.11], [6.85, 0.08, 11.2], [-1.33, 7.42, 12.5], [6.58, 3.24, 12.58], [4.05, 5.59, 12.58], [-0.47, 5.26, 12.66], [1.73, 5.68, 12.74], [7.84, 1.36, 12.74], [2.06, 3.47, 12.82], [0.86, 7.84, 12.9], [0.86, 0.81, 12.9], [4.38, 3.38, 12.98], [3.92, 8.64, 14.29], [7.44, 4.46, 14.37], [-2.33, 6.71, 14.37], [3.78, 1.84, 14.53], [4.58, 6.48, 14.61], [1.53, 2.16, 14.61], [-0.73, 2.48, 14.69], [2.33, 6.25, 14.85], [1.73, 8.5, 14.85], [5.25, 4.33, 14.93], [7.84, 0.94, 16.24], [2.19, 3.52, 16.32], [-0.86, 5.12, 16.33], [0.99, 0.85, 16.4], [-1.73, 7.28, 16.48], [4.38, 2.96, 16.48], [0.47, 7.7, 16.56], [5.12, 7.38, 16.64], [5.64, 1.08, 16.65], [1.33, 5.54, 16.73], [5.38, 4.23, 18.03], [1.33, 2.3, 18.11], [8.17, 2.12, 18.12], [2.58, 6.62, 18.27], [4.58, 0.0, 18.35], [-1.53, 4.32, 18.35], [3.53, 2.02, 18.43], [-2.06, 6.52, 18.59], [4.78, 6.34, 18.6], [0.73, 4.41, 18.67], [4.8, 3.09, 20.08], [0.45, 7.56, 20.08], [0.96, 1.27, 20.07], [5.61, 0.92, 20.16], [7.81, 1.35, 20.22], [1.71, 5.67, 20.24], [5.09, 7.79, 20.31], [7.03, 3.52, 20.26], [3.91, 5.14, 20.43], [-1.76, 7.73, 20.44], [0.83, 4.36, 21.85], [4.31, 0.14, 21.88], [3.6, 2.32, 21.8], [6.75, 6.16, 22.02], [1.45, 2.16, 22.17], [4.48, 6.53, 22.13], [2.25, 6.8, 22.2], [8.48, 1.84, 22.34], [-1.46, 4.14, 22.24], [-0.95, 8.62, 22.41], [1.63, 5.32, 23.76], [5.14, 7.86, 24.03], [5.13, 0.58, 24.0], [3.94, 5.18, 23.82], [4.28, 3.02, 23.84], [-1.83, 7.23, 23.87], [6.11, 2.81, 22.74], [1.99, 3.11, 24.23], [-0.69, 5.13, 24.17], [7.23, 1.39, 24.09], [-0.76, 3.1, 43.52], [-0.38, 8.22, 42.83], [1.76, 4.82, 42.86], [6.9, 2.48, 42.58], [3.69, 4.64, 42.35], [3.48, 1.21, 42.06], [0.39, 3.74, 42.27], [5.47, 1.15, 42.05], [1.44, 2.07, 41.91], [1.7, 7.21, 41.06], [3.63, 3.24, 40.95], [0.95, 4.07, 40.23], [2.96, 0.65, 40.13], [1.91, 2.48, 39.94], [4.98, 0.36, 39.82], [1.67, 5.86, 39.57], [4.68, 3.77, 39.48], [0.61, 1.27, 39.24], [5.65, 2.19, 39.19], [2.99, 2.98, 38.47], [1.84, 7.77, 38.28], [-0.82, 8.53, 37.55], [1.17, 5.15, 37.55], [6.27, 2.63, 37.25], [3.16, 4.88, 37.17], [2.97, 1.7, 36.9], [-0.14, 3.95, 36.83], [4.96, 1.43, 36.53], [0.84, 2.37, 36.53], [1.23, 7.45, 35.8], [3.14, 3.61, 35.61], [0.48, 4.37, 34.89], [2.47, 0.98, 34.88], [1.46, 2.79, 34.59], [4.46, 0.72, 34.51], [7.33, 1.86, 34.24], [4.22, 4.11, 34.16], [0.15, 1.59, 33.87], [5.2, 2.53, 33.86], [2.53, 3.29, 33.14], [1.39, 8.09, 32.95], [1.78, 0.2, 32.23], [6.83, 1.14, 32.22], [5.82, 2.95, 31.92], [2.71, 5.2, 31.84], [2.52, 2.02, 31.57], [2.46, 8.59, 31.5], [4.51, 1.75, 31.21], [0.39, 2.69, 31.2], [0.79, 7.82, 30.48], [2.66, 3.93, 30.22], [6.13, 0.39, 29.52], [2.02, 1.3, 29.52], [1.02, 3.13, 29.23], [3.98, 0.92, 29.04], [6.85, 2.22, 29.06], [3.81, 4.45, 28.82], [-0.35, 1.91, 28.65], [4.72, 2.76, 28.6], [1.93, 3.58, 27.67], [0.85, 8.22, 27.54], [1.2, 0.51, 26.88], [6.31, 1.1, 26.39], [5.31, 3.11, 26.73], [2.02, 5.48, 26.87], [1.91, 2.27, 26.04], [4.8, 0.01, 25.79], [3.95, 2.02, 25.96], [-0.53, 2.67, 25.63], [-0.05, 7.92, 25.14], [2.3, 7.43, 43.52], [5.73, 3.89, 42.83], [7.87, 0.5, 42.86], [0.79, 6.8, 42.58], [0.63, 0.32, 42.35], [6.54, 5.53, 42.06], [3.45, 8.06, 42.27], [-0.64, 5.47, 42.05], [4.5, 6.39, 41.91], [7.81, 2.89, 41.06], [-2.48, 7.56, 40.95], [4.01, 8.39, 40.23], [6.02, 4.97, 40.13], [4.97, 6.81, 39.94], [-1.13, 4.68, 39.82], [7.78, 1.54, 39.57], [-1.43, 8.09, 39.48], [3.66, 5.59, 39.24], [-0.46, 6.51, 39.19], [6.05, 7.3, 38.47], [-1.21, 3.45, 38.28], [5.29, 4.21, 37.55], [7.28, 0.82, 37.55], [0.16, 6.95, 37.25], [0.1, 0.56, 37.17], [6.03, 6.02, 36.9], [2.92, 8.27, 36.83], [-1.15, 5.76, 36.53], [3.9, 6.69, 36.53], [7.34, 3.13, 35.8], [6.2, 7.93, 35.61], [6.59, 0.04, 34.89], [5.52, 5.31, 34.88], [4.52, 7.11, 34.59], [-1.65, 5.04, 34.51], [1.22, 6.18, 34.24], [-1.89, 8.43, 34.16], [3.21, 5.92, 33.87], [-0.91, 6.85, 33.86], [5.59, 7.61, 33.14], [7.5, 3.77, 32.95], [4.84, 4.53, 32.23], [0.72, 5.47, 32.22], [-0.29, 7.27, 31.92], [8.82, 0.88, 31.84], [5.58, 6.34, 31.57], [-0.59, 4.27, 31.5], [-1.6, 6.08, 31.21], [3.44, 7.01, 31.2], [6.9, 3.51, 30.5], [5.71, 8.23, 30.3], [0.03, 4.7, 29.54], [5.09, 5.6, 29.5], [4.08, 7.46, 29.23], [7.07, 5.25, 29.07], [0.72, 6.55, 29.01], [0.69, 0.11, 28.87], [2.72, 6.2, 28.61], [-1.42, 7.13, 28.63], [5.09, 8.01, 27.84], [6.97, 3.86, 27.62], [4.26, 4.71, 26.87], [0.03, 5.56, 26.78], [-0.89, 7.41, 26.72], [8.29, 1.14, 26.85], [4.58, 6.35, 25.38], [-1.24, 4.39, 25.89], [6.88, 6.41, 25.94], [2.53, 6.87, 25.6], [6.18, 3.67, 25.19]], "relaxed_positions_A": [[0.86, 4.26, 6.88], [4.31, 0.22, 7.07], [3.83, 2.34, 6.94], [6.65, 5.92, 7.1], [1.54, 2.23, 7.25], [4.61, 6.53, 7.28], [2.45, 6.98, 7.14], [-0.66, 1.96, 7.45], [-1.24, 4.17, 7.42], [2.27, 0.02, 7.49], [1.72, 5.35, 8.59], [5.25, 7.83, 8.82], [5.25, 0.82, 8.89], [4.04, 5.23, 8.87], [4.41, 3.0, 8.98], [-1.72, 7.27, 8.9], [6.6, 3.38, 9.12], [2.09, 3.11, 9.17], [-0.47, 5.4, 9.12], [7.48, 1.26, 9.23], [-0.73, 8.54, 10.54], [4.38, 6.63, 10.66], [2.06, 6.44, 10.61], [-0.46, 2.31, 10.8], [-1.51, 4.33, 10.88], [4.58, 0.0, 10.89], [6.59, 6.34, 10.94], [4.05, 2.21, 11.11], [1.74, 2.03, 11.11], [6.85, 0.08, 11.2], [-1.33, 7.42, 12.5], [6.58, 3.24, 12.58], [4.05, 5.59, 12.58], [-0.47, 5.26, 12.66], [1.73, 5.68, 12.74], [7.84, 1.36, 12.74], [2.06, 3.47, 12.82], [0.86, 7.84, 12.9], [0.86, 0.81, 12.9], [4.38, 3.38, 12.98], [3.92, 8.64, 14.29], [7.44, 4.46, 14.37], [-2.33, 6.71, 14.37], [3.78, 1.84, 14.53], [4.58, 6.48, 14.61], [1.53, 2.16, 14.61], [-0.73, 2.48, 14.69], [2.33, 6.25, 14.85], [1.73, 8.5, 14.85], [5.25, 4.33, 14.93], [7.84, 0.94, 16.24], [2.19, 3.52, 16.32], [-0.86, 5.12, 16.33], [0.99, 0.85, 16.4], [-1.73, 7.28, 16.48], [4.38, 2.96, 16.48], [0.47, 7.7, 16.56], [5.12, 7.38, 16.64], [5.64, 1.08, 16.65], [1.33, 5.54, 16.73], [5.38, 4.23, 18.03], [1.33, 2.3, 18.11], [8.17, 2.12, 18.12], [2.58, 6.62, 18.27], [4.58, 0.0, 18.35], [-1.53, 4.32, 18.35], [3.53, 2.02, 18.43], [-2.06, 6.52, 18.59], [4.78, 6.34, 18.6], [0.73, 4.41, 18.67], [4.8, 3.09, 20.07], [0.45, 7.56, 20.08], [0.97, 1.27, 20.08], [5.61, 0.92, 20.17], [7.81, 1.36, 20.21], [1.71, 5.67, 20.23], [5.09, 7.79, 20.31], [7.04, 3.52, 20.26], [3.91, 5.14, 20.44], [-1.76, 7.73, 20.44], [0.84, 4.36, 21.85], [4.31, 0.14, 21.87], [3.6, 2.32, 21.8], [6.75, 6.17, 22.03], [1.45, 2.16, 22.16], [4.48, 6.53, 22.12], [2.25, 6.81, 22.2], [8.48, 1.85, 22.34], [-1.45, 4.14, 22.22], [-0.95, 8.62, 22.42], [1.63, 5.32, 23.76], [5.14, 7.86, 24.04], [5.12, 0.59, 24.0], [3.94, 5.17, 23.81], [4.28, 3.01, 23.85], [-1.84, 7.23, 23.87], [6.12, 2.81, 22.74], [1.99, 3.1, 24.23], [-0.69, 5.12, 24.17], [7.23, 1.41, 24.09], [-0.76, 3.09, 43.52], [-0.38, 8.21, 42.84], [1.76, 4.81, 42.86], [6.89, 2.47, 42.58], [3.68, 4.63, 42.35], [3.48, 1.2, 42.06], [0.39, 3.73, 42.27], [5.47, 1.14, 42.05], [1.44, 2.06, 41.91], [1.7, 7.2, 41.06], [3.63, 3.23, 40.95], [0.95, 4.06, 40.23], [2.96, 0.64, 40.13], [1.91, 2.48, 39.94], [4.98, 0.35, 39.83], [1.67, 5.85, 39.58], [4.68, 3.76, 39.48], [0.6, 1.26, 39.24], [5.65, 2.18, 39.2], [2.99, 2.97, 38.48], [1.84, 7.76, 38.28], [-0.83, 8.52, 37.56], [1.16, 5.14, 37.55], [6.27, 2.62, 37.25], [3.16, 4.87, 37.17], [2.97, 1.69, 36.91], [-0.14, 3.94, 36.83], [4.96, 1.42, 36.54], [0.84, 2.36, 36.53], [1.23, 7.44, 35.8], [3.14, 3.6, 35.62], [0.48, 4.36, 34.89], [2.47, 0.97, 34.89], [1.46, 2.78, 34.59], [4.46, 0.71, 34.51], [7.33, 1.85, 34.24], [4.21, 4.1, 34.17], [0.15, 1.58, 33.87], [5.19, 2.52, 33.87], [2.53, 3.28, 33.14], [1.39, 8.08, 32.95], [1.78, 0.19, 32.23], [6.82, 1.13, 32.22], [5.82, 2.94, 31.93], [2.7, 5.19, 31.85], [2.52, 2.01, 31.58], [2.46, 8.58, 31.5], [4.51, 1.74, 31.21], [0.39, 2.68, 31.2], [0.78, 7.81, 30.49], [2.65, 3.91, 30.23], [6.12, 0.38, 29.52], [2.02, 1.29, 29.52], [1.02, 3.12, 29.23], [3.98, 0.9, 29.04], [6.86, 2.2, 29.05], [3.81, 4.44, 28.83], [-0.36, 1.9, 28.65], [4.73, 2.75, 28.6], [1.92, 3.57, 27.68], [0.85, 8.2, 27.55], [1.19, 0.49, 26.88], [6.32, 1.08, 26.39], [5.3, 3.11, 26.73], [2.03, 5.46, 26.87], [1.9, 2.26, 26.05], [4.79, 0.01, 25.78], [3.95, 2.0, 25.97], [-0.53, 2.66, 25.64], [-0.05, 7.92, 25.14], [2.29, 7.42, 43.52], [5.73, 3.88, 42.84], [7.87, 0.49, 42.86], [0.78, 6.79, 42.58], [0.63, 0.31, 42.35], [6.54, 5.52, 42.06], [3.44, 8.05, 42.27], [-0.64, 5.46, 42.05], [4.49, 6.38, 41.91], [7.81, 2.88, 41.06], [-2.49, 7.55, 40.95], [4.0, 8.38, 40.23], [6.01, 4.96, 40.13], [4.96, 6.8, 39.94], [-1.13, 4.67, 39.83], [7.78, 1.53, 39.58], [-1.43, 8.08, 39.48], [3.66, 5.58, 39.24], [-0.46, 6.5, 39.2], [6.05, 7.29, 38.48], [-1.22, 3.44, 38.28], [5.29, 4.2, 37.56], [7.27, 0.81, 37.55], [0.16, 6.94, 37.25], [0.1, 0.55, 37.17], [6.02, 6.01, 36.91], [2.91, 8.26, 36.83], [-1.15, 5.75, 36.54], [3.89, 6.68, 36.53], [7.34, 3.12, 35.8], [6.2, 7.92, 35.62], [6.59, 0.03, 34.89], [5.52, 5.3, 34.89], [4.51, 7.1, 34.59], [-1.65, 5.03, 34.51], [1.21, 6.17, 34.24], [-1.9, 8.42, 34.17], [3.21, 5.91, 33.87], [-0.92, 6.84, 33.87], [5.59, 7.6, 33.14], [7.5, 3.76, 32.95], [4.83, 4.52, 32.23], [0.71, 5.46, 32.22], [-0.29, 7.26, 31.93], [8.82, 0.87, 31.85], [5.57, 6.33, 31.58], [-0.6, 4.26, 31.5], [-1.6, 6.07, 31.21], [3.44, 7.0, 31.2], [6.9, 3.5, 30.5], [5.71, 8.21, 30.3], [0.02, 4.69, 29.54], [5.08, 5.59, 29.52], [4.08, 7.45, 29.23], [7.07, 5.24, 29.07], [0.72, 6.54, 29.01], [0.7, 0.09, 28.87], [2.72, 6.18, 28.61], [-1.43, 7.11, 28.63], [5.09, 7.99, 27.85], [6.97, 3.85, 27.62], [4.24, 4.69, 26.88], [0.03, 5.56, 26.79], [-0.88, 7.37, 26.71], [8.29, 1.11, 26.84], [4.54, 6.38, 25.35], [-1.25, 4.38, 25.88], [6.89, 6.38, 25.95], [2.52, 6.86, 25.6], [6.18, 3.64, 25.19]], "largest_force_eV_per_A": 0.011}, "notes_on_the_results": {"warnings": ["ZnTiO₃'s bare levels, and so the dipole, are those of its partly filled plane, and may be far from a real surface's. So may the line-up, where the crystals hardly bond.", "The joined cell has rearranged, moving an atom of O in Y₂O₃ by 1.5 Å, and another search could end elsewhere."]}, "run_times": ["structure search with the learned potential PET-MAD and D3 (240 atoms): 923 s on 16 vCPUs (AMD EPYC).", "r²SCAN+rVV10 potentials and edges of a bulk crystal in our DFT code, 2 runs (10 to 40 atoms): 9 to 10 s each on 16 vCPUs (AMD EPYC).", "HSE06 band edges of a bulk crystal in our DFT code (40 atoms): 12 s on 60 vCPUs (AMD EPYC).", "HSE06 band edges of a bulk crystal in our DFT code (10 atoms): 10 s on 16 vCPUs (AMD EPYC).", "r²SCAN+rVV10 relaxation of a slab in our DFT code, 5 runs (100 to 240 atoms): 71 to 1,020 s each on 16 vCPUs (AMD EPYC, Intel Xeon).", "r²SCAN+rVV10 single point of a slab in our DFT code, 2 runs (240 atoms): 290 to 403 s each on 60 vCPUs (AMD EPYC).", "r²SCAN+rVV10 single point of a slab in our DFT code, 3 runs (100 to 140 atoms): 117 to 308 s each on 16 vCPUs (AMD EPYC, Intel Xeon)."]}